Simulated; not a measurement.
{"material": "F-43m GaSb(110) on P-4m2 Si₃Ge(112) [diamond structure (110)]", "family": "junctions of semiconductors and insulators", "design": {"substrate": "Si3Ge", "film": "GaSb", "fit": 1}, "method": "One abrupt interface between two stoichiometric slabs in vacuum, at 0 K, with the film strained to the substrate. Indices are on the axes of each space group's standard setting. Each crystal was relaxed beforehand in r²SCAN+rVV10 in VASP. The learned potential PET-MAD ranked its faces and endings, and with D3 chose the arrangement, and but for magnetic metals and some other magnets set the film's thinning and inner displacements and each slab's far face, which DFT holds as they are. r²SCAN+rVV10 in our DFT code (PAW, 480 eV, dipole correction) relaxed up to 6 Å on each side of the interface, and the same atoms of each slab alone, for up to three pairs of endings. The values are those of the pair with the highest work of separation less the cost of its two cuts, which is the potential's less what the bare slabs gain in DFT. Band edges are those of the unstrained bulk crystals in HSE06, plus any spin–orbit shift from r²SCAN in VASP, lined up by the atoms' potentials in each slab's middle, and followed to the interface along any field there.", "check_against_measurements": {"summary": "The valence offsets were compared with published measurements on 103 pairs, whatever face was measured, and the conduction offsets on 40, many of them derived from measured gaps. They were 0.91 and 0.93 eV off (root mean square). Half of the valence offsets were within 0.38 eV, but 19 missed by over 1 eV, and the worst by 3.9 eV. Sorted afterwards, those with a face that is said to be made neutral by a partly filled plane, or with a warning of a field, did no better than predicting no change, and those with a gap of over 6 eV were about 1.2 eV off. The work and the dipole are unchecked. About a fifth of the library was added after this comparison: most of its magnets, ordered alloys and semimetals, every crystal of over 24 atoms, and those with Pr, Nd or a noble gas.", "properties": {"valence offset": {"bar": "missed, with a mean error in a change of 0.92 eV, against a bar of 0.35 and 1.76 for predicting no change", "least_change_taken_as_resolved": "0.95 eV"}, "conduction offset": {"bar": "missed, with a mean error in a change of 0.70 eV, against a bar of 0.35 and 1.42 for predicting no change", "least_change_taken_as_resolved": "0.95 eV"}}}, "known_limit": "Our DFT code often warns that a k-mesh, which is shifted off Γ, lacks the crystal's symmetry. For 107 bulk crystals with that warning, the HSE06 gaps were within 0.1 eV of VASP's. Its effect on the slabs is untested.", "warnings": ["Si₃Ge is a small ordered cell, which stands for a crystal whose mixed atoms are usually disordered. Its gap and band edges may differ from a random one's by a few tenths of an eV.", "Nothing tests how far the two crystals would react in time, or whether this interface could be grown. Other faces, endings or oxygen contents can give very different values."], "caution": "Some of these results are doubtful; see the notes after them.", "substrate": {"formula": "Si3Ge", "space_group": "P-4m2", "lattice_lengths_A": [3.868, 3.868, 5.496], "face": "(112)", "cells_in_the_ending": 1, "outer_planes_before_relaxing": "Si₃Ge, Si₃Ge at 2.0 Å", "on_the_relaxed_bare_face": "each element's outermost atom lies at a depth of 0.0 Å for Ge and 0.3 Å for Si", "hse06_gap_eV": 0.82, "r2scan_rvv10_gap_without_spin_orbit_coupling_eV": 0.47, "spin_orbit_coupling_included": true, "bare_ionisation_energy_eV": 5.23, "bare_electron_affinity_eV": 4.41}, "film": {"formula": "GaSb", "space_group": "F-43m", "lattice_lengths_A": [6.11, 6.11, 6.11], "face": "(110)", "cells_in_the_ending": 1, "outer_planes_before_relaxing": "GaSb, GaSb at 2.2 Å", "on_the_relaxed_bare_face": "each element's outermost atom lies at a depth of 0.0 Å for Sb and 0.7 Å for Ga", "note": "The lattice lengths are the unstrained crystal's, and the bare levels the strained film's.", "hse06_gap_eV": 0.61, "r2scan_rvv10_gap_without_spin_orbit_coupling_eV": 0.49, "spin_orbit_coupling_included": true, "bare_ionisation_energy_eV": 4.66, "bare_electron_affinity_eV": 4.05}, "fit": "3 cells of GaSb(110) on 2 of Si₃Ge(112), with [1-1-2] along [11-1], in 84.8 Å² and 170 atoms; the film is strained by +3.6% and +3.4% in the plane and −1.6% along its normal", "values": {"valence_offset_eV": 0.1, "conduction_offset_eV": -0.11, "work_of_separation_J_per_m2": 1.55, "shortest_distance_across_A": 2.37, "interface_dipole_eV": -0.47, "alignment": "between types I and II, as the two valence edges are nearly level"}, "standard_errors": {}, "definitions": {"valence_offset_eV": "The film's valence edge less the substrate's.", "conduction_offset_eV": "The film's conduction edge less the substrate's.", "work_of_separation_J_per_m2": "The energy to part the interface into two relaxed slabs, with the film still strained.", "shortest_distance_across_A": "The shortest distance between an atom of the substrate and one of the film.", "interface_dipole_eV": "How far joining raises the film's levels against the substrate's, from where a common vacuum level puts them."}, "search": ["the learned potential PET-MAD, with D3's dispersion, relaxed 32 placings, and has a work of separation of 1.51 J/m² for this one", "Si₃Ge ends, before relaxing and in one cell of its face, in Si₃Ge, Si₃Ge at 2.0 Å", "GaSb ends, before relaxing and in one cell of its face, in GaSb, GaSb at 2.2 Å", "Si₃Ge's indices are on its ordered cell's axes, and its (112) is the (110) face of its parent diamond structure", "the far face of Si₃Ge, away from the interface, is capped with hydrogen, which the count of atoms includes"], "other_endings": [], "bonding": "shortest distance across 2.37 Å (Ga–Si, the film's atom first); contacts within 1.17 times their covalent radii and 0.7 Å of both atoms' shortest: Ga–Si 3.5 per nm² at 2.37–2.54 Å, Ga–Ge 1.2 per nm² at 2.45 Å, Sb–Si 3.5 per nm² at 2.56–2.62 Å, Sb–Ge 1.2 per nm² at 2.85 Å", "structure": {"cell_A": [[0.0, 7.754, 0.0], [-10.941, 0.0, 0.0], [0.0, 0.0, 60.48]], "symbols": "Si Ge Si Si Si Ge Si Si Si Ge Si Si Si Ge Si Si Si Ge Si Si Si Ge Si Si Si Ge Si Si Si Ge Si Si Si Ge Si Si Si Ge Si Si Si Ge Si Si Si Ge Si Si H H H H Si Ge Si Si Si Ge Si Si Si Ge Si Si Si Ge Si Si Si Ge Si Si Si Ge Si Si Si Ge Si Si Si Ge Si Si Si Ge Si Si Si Ge Si Si Si Ge Si Si Si Ge Si Si H H H H Ga Sb Ga Sb Ga Sb Ga Sb Ga Sb Ga Sb Ga Sb Ga Sb Ga Sb Ga Sb Ga Sb Ga Sb Ga Sb Ga Sb Ga Sb Ga Sb Ga Sb Ga Sb Ga Sb Ga Sb Ga Sb Ga Sb Ga Sb Ga Sb Ga Sb Ga Sb Ga Sb Ga Sb Ga Sb Ga Sb Ga Sb Ga Sb Ga Sb", "substrate_atoms": 104, "positions_from_the_learned_potential_A": [[-4.06, 3.8, 8.43], [-2.75, 5.78, 8.45], [-2.75, 1.87, 8.47], [-4.12, 7.72, 8.47], [-1.36, 1.85, 10.35], [-5.46, 3.82, 10.36], [-5.47, 7.69, 10.38], [-1.37, 5.77, 10.39], [-4.1, 7.66, 12.29], [-2.74, 1.87, 12.31], [-2.73, 5.75, 12.31], [-4.1, 3.84, 12.33], [-1.37, 5.72, 14.22], [-5.47, 7.68, 14.24], [-5.47, 3.8, 14.24], [-1.37, 1.89, 14.26], [-4.1, 3.79, 16.16], [-2.74, 5.75, 16.18], [-2.74, 1.88, 16.18], [-4.1, 7.71, 16.2], [-1.37, 1.86, 18.1], [-5.47, 3.82, 18.12], [-5.47, 7.7, 18.12], [-1.37, 5.78, 18.14], [-4.1, 7.69, 20.04], [-2.74, 1.89, 20.06], [-2.74, 5.77, 20.06], [-4.1, 3.85, 20.08], [-1.37, 5.76, 21.98], [-5.47, 7.72, 22.0], [-5.47, 3.84, 22.0], [-1.37, 1.92, 22.02], [-4.1, 3.83, 23.92], [-2.74, 5.79, 23.94], [-2.74, 1.91, 23.94], [-4.1, 7.75, 23.95], [-1.31, 1.87, 25.81], [-5.54, 3.88, 25.84], [-5.53, 7.73, 25.83], [-1.29, 5.77, 25.86], [-4.03, 7.66, 27.61], [-2.8, 1.93, 27.63], [-2.7, 5.77, 27.7], [-4.13, 3.87, 27.74], [-1.47, 6.04, 29.69], [-5.15, 7.38, 29.66], [-5.32, 3.6, 29.75], [-1.69, 2.22, 29.67], [-4.94, 3.8, 7.23], [-1.85, 5.8, 7.21], [-1.89, 1.84, 7.24], [-4.99, 7.72, 7.25], [-9.53, 3.8, 8.43], [-8.22, 5.78, 8.45], [-8.22, 1.87, 8.47], [-9.59, 7.72, 8.47], [-6.83, 1.85, 10.35], [-10.94, 3.82, 10.36], [-0.0, 7.69, 10.38], [-6.84, 5.77, 10.39], [-9.57, 7.66, 12.29], [-8.21, 1.87, 12.31], [-8.2, 5.75, 12.31], [-9.57, 3.84, 12.33], [-6.84, 5.72, 14.22], [0.0, 7.68, 14.24], [0.0, 3.8, 14.24], [-6.84, 1.89, 14.26], [-9.57, 3.79, 16.16], [-8.21, 5.75, 16.18], [-8.21, 1.88, 16.18], [-9.57, 7.71, 16.2], [-6.84, 1.86, 18.1], [0.0, 3.82, 18.12], [0.0, 7.7, 18.12], [-6.84, 5.78, 18.14], [-9.57, 7.69, 20.04], [-8.21, 1.89, 20.06], [-8.21, 5.77, 20.06], [-9.57, 3.85, 20.08], [-6.84, 5.76, 21.98], [0.0, 7.72, 22.0], [0.0, 3.84, 22.0], [-6.84, 1.92, 22.02], [-9.57, 3.83, 23.92], [-8.21, 5.79, 23.94], [-8.21, 1.91, 23.94], [-9.57, 7.75, 23.95], [-6.88, 1.9, 25.88], [-10.86, 3.81, 25.93], [-10.9, 7.71, 25.9], [-6.91, 5.83, 25.93], [-9.64, 7.74, 27.92], [-8.16, 1.86, 27.94], [-8.23, 5.8, 27.92], [-9.55, 3.87, 27.98], [-6.68, 5.52, 29.71], [-0.19, 0.29, 29.83], [-0.21, 4.04, 29.74], [-6.55, 1.62, 29.75], [-10.41, 3.8, 7.23], [-7.32, 5.8, 7.21], [-7.36, 1.84, 7.24], [-10.46, 7.72, 7.25], [-6.12, 6.57, 52.53], [-3.56, 6.31, 53.27], [-2.74, 7.48, 51.01], [-3.68, 2.27, 50.93], [-2.72, 3.63, 48.81], [-3.65, 6.19, 48.83], [-2.73, 7.5, 46.69], [-0.02, 7.47, 46.69], [-2.73, 3.62, 44.57], [-3.66, 6.17, 44.57], [-2.73, 7.5, 42.44], [-0.02, 7.47, 42.44], [-2.73, 3.62, 40.32], [-3.66, 6.17, 40.32], [-2.73, 7.5, 38.19], [-0.02, 7.47, 38.19], [-2.76, 3.6, 36.0], [-3.64, 6.19, 35.99], [-2.7, 7.49, 33.81], [-0.01, 7.42, 34.04], [-3.39, 3.26, 31.27], [-3.34, 6.15, 31.5], [-9.77, 1.4, 52.53], [-7.21, 1.14, 53.27], [-6.39, 2.31, 51.01], [-7.32, 4.86, 50.93], [-6.37, 6.21, 48.81], [-7.3, 1.02, 48.83], [-6.38, 2.33, 46.69], [-3.66, 2.3, 46.69], [-6.38, 6.2, 44.57], [-7.31, 1.0, 44.57], [-6.38, 2.33, 42.44], [-3.66, 2.3, 42.44], [-6.38, 6.2, 40.32], [-7.31, 1.0, 40.32], [-6.38, 2.33, 38.19], [-3.66, 2.3, 38.19], [-6.32, 6.26, 36.14], [-7.34, 1.0, 36.11], [-6.33, 2.3, 34.05], [-3.69, 2.28, 33.77], [-7.18, 6.21, 31.91], [-7.57, 1.06, 32.05], [-2.47, 3.99, 52.53], [-10.86, 3.73, 53.27], [-10.04, 4.89, 51.01], [-0.03, 7.44, 50.93], [-10.02, 1.04, 48.81], [-0.0, 3.6, 48.83], [-10.03, 4.91, 46.69], [-7.31, 4.88, 46.69], [-10.03, 1.03, 44.57], [-0.02, 3.59, 44.57], [-10.03, 4.91, 42.44], [-7.31, 4.88, 42.44], [-10.03, 1.03, 40.32], [-0.02, 3.59, 40.32], [-10.03, 4.91, 38.19], [-7.31, 4.88, 38.19], [-10.05, 1.06, 36.11], [-0.03, 3.58, 36.09], [-9.93, 4.94, 34.05], [-7.27, 4.85, 34.1], [-10.2, 1.07, 31.97], [-0.19, 3.52, 32.24]], "relaxed_positions_A": [[-4.06, 3.8, 8.43], [-2.75, 5.78, 8.45], [-2.75, 1.87, 8.47], [-4.12, 7.72, 8.47], [-1.36, 1.85, 10.35], [-5.46, 3.82, 10.36], [-5.47, 7.69, 10.38], [-1.37, 5.77, 10.39], [-4.1, 7.66, 12.29], [-2.74, 1.87, 12.31], [-2.73, 5.75, 12.31], [-4.1, 3.84, 12.33], [-1.37, 5.72, 14.22], [-5.47, 7.68, 14.24], [-5.47, 3.8, 14.24], [-1.37, 1.89, 14.26], [-4.1, 3.79, 16.16], [-2.74, 5.75, 16.18], [-2.74, 1.88, 16.18], [-4.1, 7.71, 16.2], [-1.37, 1.86, 18.1], [-5.47, 3.82, 18.12], [-5.47, 7.7, 18.12], [-1.37, 5.78, 18.14], [-4.1, 7.69, 20.04], [-2.74, 1.89, 20.06], [-2.74, 5.77, 20.06], [-4.1, 3.85, 20.08], [-1.37, 5.76, 21.98], [-5.47, 7.72, 22.0], [-5.47, 3.84, 22.0], [-1.37, 1.92, 22.02], [-4.1, 3.83, 23.92], [-2.74, 5.79, 23.94], [-2.74, 1.91, 23.94], [-4.1, 7.75, 23.95], [-1.32, 1.88, 25.81], [-5.53, 3.89, 25.84], [-5.53, 7.73, 25.84], [-1.3, 5.76, 25.86], [-4.03, 7.65, 27.62], [-2.79, 1.92, 27.65], [-2.7, 5.77, 27.71], [-4.14, 3.86, 27.74], [-1.47, 6.04, 29.71], [-5.15, 7.38, 29.68], [-5.33, 3.61, 29.77], [-1.7, 2.21, 29.69], [-4.94, 3.8, 7.23], [-1.85, 5.8, 7.21], [-1.89, 1.84, 7.24], [-4.99, 7.72, 7.25], [-9.53, 3.8, 8.43], [-8.22, 5.78, 8.45], [-8.22, 1.87, 8.47], [-9.59, 7.72, 8.47], [-6.83, 1.85, 10.35], [-10.94, 3.82, 10.36], [-0.0, 7.69, 10.38], [-6.84, 5.77, 10.39], [-9.57, 7.66, 12.29], [-8.21, 1.87, 12.31], [-8.2, 5.75, 12.31], [-9.57, 3.84, 12.33], [-6.84, 5.72, 14.22], [0.0, 7.68, 14.24], [0.0, 3.8, 14.24], [-6.84, 1.89, 14.26], [-9.57, 3.79, 16.16], [-8.21, 5.75, 16.18], [-8.21, 1.88, 16.18], [-9.57, 7.71, 16.2], [-6.84, 1.86, 18.1], [0.0, 3.82, 18.12], [0.0, 7.7, 18.12], [-6.84, 5.78, 18.14], [-9.57, 7.69, 20.04], [-8.21, 1.89, 20.06], [-8.21, 5.77, 20.06], [-9.57, 3.85, 20.08], [-6.84, 5.76, 21.98], [0.0, 7.72, 22.0], [0.0, 3.84, 22.0], [-6.84, 1.92, 22.02], [-9.57, 3.83, 23.92], [-8.21, 5.79, 23.94], [-8.21, 1.91, 23.94], [-9.57, 7.75, 23.95], [-6.88, 1.91, 25.89], [-10.86, 3.81, 25.93], [-10.91, 7.7, 25.9], [-6.92, 5.83, 25.93], [-9.66, 7.75, 27.92], [-8.17, 1.85, 27.93], [-8.24, 5.8, 27.92], [-9.56, 3.86, 27.98], [-6.7, 5.54, 29.7], [-0.19, 0.29, 29.85], [-0.21, 4.03, 29.75], [-6.56, 1.63, 29.76], [-10.41, 3.8, 7.23], [-7.32, 5.8, 7.21], [-7.36, 1.84, 7.24], [-10.46, 7.72, 7.25], [-6.09, 6.58, 52.52], [-3.54, 6.32, 53.26], [-2.72, 7.49, 51.0], [-3.65, 2.28, 50.92], [-2.7, 3.63, 48.8], [-3.62, 6.2, 48.82], [-2.71, 7.51, 46.68], [0.01, 7.48, 46.68], [-2.71, 3.63, 44.56], [-3.64, 6.18, 44.56], [-2.71, 7.51, 42.43], [0.01, 7.48, 42.43], [-2.71, 3.63, 40.31], [-3.64, 6.18, 40.31], [-2.71, 7.51, 38.18], [0.01, 7.48, 38.18], [-2.74, 3.62, 35.98], [-3.61, 6.21, 35.99], [-2.69, 7.5, 33.81], [-0.01, 7.41, 34.05], [-3.42, 3.22, 31.25], [-3.35, 6.15, 31.52], [-9.74, 1.41, 52.52], [-7.19, 1.15, 53.26], [-6.36, 2.32, 51.0], [-7.3, 4.87, 50.92], [-6.34, 6.22, 48.8], [-7.27, 1.03, 48.82], [-6.35, 2.34, 46.68], [-3.64, 2.31, 46.68], [-6.35, 6.21, 44.56], [-7.28, 1.01, 44.56], [-6.35, 2.34, 42.43], [-3.64, 2.31, 42.43], [-6.35, 6.21, 40.31], [-7.28, 1.01, 40.31], [-6.35, 2.34, 38.18], [-3.64, 2.31, 38.18], [-6.29, 6.27, 36.14], [-7.33, 1.01, 36.11], [-6.3, 2.31, 34.05], [-3.66, 2.29, 33.78], [-7.21, 6.23, 31.91], [-7.56, 1.09, 32.06], [-2.45, 4.0, 52.52], [-10.83, 3.74, 53.26], [-10.01, 4.9, 51.0], [-0.0, 7.45, 50.92], [-9.99, 1.05, 48.8], [0.02, 3.61, 48.82], [-10.0, 4.92, 46.68], [-7.28, 4.89, 46.68], [-10.0, 1.04, 44.56], [0.01, 3.6, 44.56], [-10.0, 4.92, 42.43], [-7.28, 4.89, 42.43], [-10.0, 1.04, 40.31], [0.01, 3.6, 40.31], [-10.0, 4.92, 38.18], [-7.28, 4.89, 38.18], [-10.04, 1.06, 36.09], [-0.01, 3.6, 36.09], [-9.89, 4.94, 34.07], [-7.23, 4.86, 34.11], [-10.19, 1.06, 31.98], [-0.17, 3.53, 32.27]], "largest_force_eV_per_A": 0.044}, "notes_on_the_results": {"warnings": ["Alone, the slab of Si₃Ge has states deep in its gap, as a face that isn't fully reconstructed does. Its bare levels, the dipole and the work may therefore be far from a real surface's, and so may the line-up where the crystals hardly bond."]}, "run_times": ["structure search with the learned potential PET-MAD and D3 (170 atoms): 374 s on 16 vCPUs (AMD EPYC).", "r²SCAN+rVV10 potentials and edges of a bulk crystal in our DFT code, 2 runs (2 to 4 atoms): 4 s each on 16 vCPUs (AMD EPYC).", "HSE06 band edges of a bulk crystal in our DFT code, 2 runs (2 to 4 atoms): 7 to 8 s each on 16 vCPUs (AMD EPYC).", "r²SCAN+rVV10 relaxation of a slab in our DFT code, 3 runs (66 to 170 atoms): 195 to 393 s each on 16 vCPUs (Intel Xeon).", "r²SCAN+rVV10 single point of a slab in our DFT code, 3 runs (66 to 170 atoms): 43 to 274 s each on 16 vCPUs (AMD EPYC, Intel Xeon)."]}